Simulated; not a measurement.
{"material": "P4/mmm TiAl(110) on P4mm BaTiO₃(100)", "family": "metals on semiconductors and insulators", "design": {"substrate": "BaTiO3", "film": "TiAl", "fit": 1}, "method": "One abrupt interface between two stoichiometric slabs in vacuum, at 0 K, with the film strained to the substrate. Indices are on the axes of each space group's standard setting. Each crystal was relaxed beforehand in r²SCAN+rVV10 in VASP. The learned potential PET-MAD ranked its faces and endings, and with D3 chose the arrangement, and but for magnetic metals and some other magnets set the film's thinning and inner displacements and each slab's far face, which DFT holds as they are. r²SCAN+rVV10 in our DFT code (PAW, 480 eV, dipole correction) relaxed up to 6 Å on each side of the interface, and the same atoms of each slab alone, for up to three pairs of endings. The values are those of the pair with the highest work of separation less the cost of its two cuts, which is the potential's less what the bare slabs gain in DFT. Band edges are those of the unstrained bulk crystals in HSE06, plus any spin–orbit shift from r²SCAN in VASP, lined up by the atoms' potentials in each slab's middle, and followed to the interface along any field there.", "check_against_measurements": {"summary": "The barriers were compared with published measurements on 249 pairs, whatever face was measured and with a pair's two barriers related by its measured gap, and were 0.45 eV off for electrons and 0.53 for holes (root mean square), with the largest misses on wide gaps. Their differences between two substrates under one metal beat predicting none, though for electrons only narrowly without the gaps of over 5 eV, but those between two metals on one substrate didn't: they were 0.44 eV off against 0.38, though 70% of those measured at 0.2 eV or more had the right sign. The works were compared with those of 62 pairs, mostly from liquid drops on ceramics or glass and then raised by 28% (the median by which the solid metals' calculated surface energies exceed their liquids' measured surface tensions), and were 0.76 J/m² too high on average, most of all on nitrides, SiC and diamond, and their differences were worse than predicting none (1.04 against 0.54 J/m²). The dipole is unchecked. Where two metals' barriers were calculated to differ by 0.65 eV or more, the measured difference was typically a third of that, so a ranking of metals is the calculation's, and may not hold in real contacts. The 25 electron barriers that were calculated at 0.6 eV or less, with 1.5 eV or more for holes, were 0.5 eV too low on average. About a fifth of the library was added after this comparison: most of its magnets, ordered alloys and semimetals, every crystal of over 24 atoms, and those with Pr, Nd or a noble gas. Eleven electron barriers with those metals, seven of them Cr's, were then 0.77 eV off, or 0.43 without Cr on BN, which was 2.2 eV too low. Three more were stopped unfinished.", "properties": {"electron barrier": {"bar": "missed, with an error in a change of substrate of 0.63 eV, against a bar of 0.40 and 1.31 for predicting no change", "least_change_taken_as_resolved": "0.65 eV"}, "hole barrier": {"bar": "missed, with an error in a change of substrate of 0.80 eV, against a bar of 0.40 and 1.71 for predicting no change", "least_change_taken_as_resolved": "0.8 eV"}}, "failed": {"a barrier's change between two metals on one substrate": "an error of 0.44 eV, against a bar of 0.40 and 0.38 for predicting no change", "work of separation": "an error in a change of 1.04 J/m², against a bar of 0.45 and 0.54 for predicting no change"}}, "known_limit": "Against measurements of liquid metals on crystals with a gap, this method's works of separation did worse than predicting no change. They are those of ideal, clean faces, and can be many times the measured ones, above all on diamond, SiC and nitrides.", "warnings": ["Nothing tests how far the two crystals would react in time, or whether this interface could be grown. Other faces, endings or oxygen contents can give very different values."], "caution": "Some of these results are doubtful; see the notes after them.", "substrate": {"formula": "BaTiO3", "space_group": "P4mm", "lattice_lengths_A": [3.976, 3.976, 4.038], "face": "(100)", "cells_in_the_ending": 1, "outer_planes_before_relaxing": "TiO₂, BaO at 2.0 Å", "on_the_relaxed_bare_face": "each element's outermost atom lies at a depth of 0.0 Å for O, 0.1 Å for Ti and 1.9 Å for Ba", "hse06_gap_eV": 3.28, "r2scan_rvv10_gap_without_spin_orbit_coupling_eV": 2.21, "spin_orbit_coupling_included": true, "bare_ionisation_energy_eV": 7.45, "bare_electron_affinity_eV": 4.16}, "film": {"formula": "TiAl", "space_group": "P4/mmm", "lattice_lengths_A": [2.806, 2.806, 4.061], "face": "(110)", "cells_in_the_ending": 1, "outer_planes_before_relaxing": "TiAl, TiAl at 2.0 Å", "on_the_relaxed_bare_face": "each element's outermost atom lies at a depth of 0.0 Å for Al and 0.0 Å for Ti", "note": "The lattice lengths are the unstrained crystal's, and the bare levels the strained film's.", "bare_work_function_eV": 4.18}, "fit": "1 cell of TiAl(110) on 1 of BaTiO₃(100), with [1-10] along [010], in 16.1 Å² and 37 atoms; the film is strained by +0.2% and −0.6% in the plane and +0.3% along its normal", "values": {"electron_barrier_eV": 0.17, "hole_barrier_eV": 3.11, "work_of_separation_J_per_m2": 2.68, "shortest_distance_across_A": 1.95, "interface_dipole_eV": -0.15}, "standard_errors": {"electron_barrier_eV": 0.2, "hole_barrier_eV": 0.2, "interface_dipole_eV": 0.2}, "definitions": {"electron_barrier_eV": "The substrate's conduction edge less the Fermi level.", "hole_barrier_eV": "The Fermi level less the substrate's valence edge.", "work_of_separation_J_per_m2": "The energy to part the interface into two relaxed slabs, with the film still strained.", "shortest_distance_across_A": "The shortest distance between an atom of the substrate and one of the film.", "interface_dipole_eV": "How far joining raises the film's levels against the substrate's, from where a common vacuum level puts them.", "standard_errors": "Rough allowances for tied endings, a field in a slab, charge in r²SCAN's bands or a semimetal's gap on the k-mesh. They aren't statistical, and leave out the method's own error."}, "search": ["the learned potential PET-MAD, with D3's dispersion, relaxed 32 placings of 2 pairs of endings, and has a work of separation of 2.86 J/m² for this one", "BaTiO₃ ends, before relaxing and in one cell of its face, in TiO₂, BaO at 2.0 Å", "TiAl ends, before relaxing and in one cell of its face, in TiAl, TiAl at 2.0 Å", "TiAl's (110) is (100) on the fcc-like axes that are often used for it"], "other_endings": ["in the same DFT with BaTiO₃ ending in BaO, TiO₂ at 2.0 Å, which ranks 1.25 J/m² behind: electron barrier 0.12 eV, hole barrier 3.16 eV, dipole +3.52 eV and work of separation 1.42 J/m², with a bare ionisation energy of 3.83 eV for BaTiO₃ and Ti–O nearest across (its joined cell's furthest atom, of O, moved 0.60 Å; less sure, for charge in r²SCAN's own bands and the start of a reaction or of mixing)"], "bonding": "shortest distance across 1.95 Å (Al–O, the film's atom first); contacts within 1.17 times their covalent radii and 0.7 Å of both atoms' shortest: Al–O 6.2 per nm² at 1.95 Å, Ti–O 6.2 per nm² at 1.99 Å", "structure": {"cell_A": [[3.976, 0.0, 0.0], [0.0, 4.038, 0.0], [0.0, 0.0, 43.2]], "symbols": "Ba O Ti O O Ba O Ti O O Ba O Ti O O Ba O Ti O O Ba O Ti O O Ti Al Ti Al Ti Al Ti Al Ti Al Ti Al", "substrate_atoms": 25, "positions_from_the_learned_potential_A": [[0.01, 0.02, 6.77], [1.98, 1.97, 6.73], [2.0, 2.07, 8.62], [1.99, 3.97, 8.63], [3.97, 1.98, 8.64], [0.0, 0.01, 10.68], [1.99, 1.97, 10.67], [1.99, 2.09, 12.64], [1.99, 3.95, 12.64], [0.0, 1.97, 12.64], [0.0, 0.01, 14.63], [1.99, 1.97, 14.63], [1.99, 2.09, 16.61], [1.99, 3.95, 16.61], [0.0, 1.97, 16.61], [0.0, 0.01, 18.6], [1.99, 1.97, 18.6], [1.95, 2.08, 20.55], [2.0, 3.95, 20.61], [0.03, 1.97, 20.61], [3.97, 4.02, 22.57], [2.0, 1.98, 22.58], [1.98, 1.99, 24.52], [1.99, 4.01, 24.67], [0.01, 2.0, 24.68], [0.0, 4.01, 36.47], [1.99, 1.99, 36.47], [1.99, 4.01, 34.5], [0.0, 1.99, 34.53], [0.0, 4.01, 32.53], [1.99, 1.99, 32.53], [1.99, 4.01, 30.57], [0.0, 1.99, 30.56], [0.0, 4.01, 28.61], [1.99, 1.99, 28.6], [1.99, 4.01, 26.64], [3.97, 1.99, 26.61]], "relaxed_positions_A": [[0.01, 0.02, 6.77], [1.98, 1.97, 6.73], [2.0, 2.07, 8.62], [1.99, 3.97, 8.63], [3.97, 1.98, 8.64], [0.0, 0.01, 10.68], [1.99, 1.97, 10.67], [1.99, 2.09, 12.64], [1.99, 3.95, 12.64], [0.0, 1.97, 12.64], [0.0, 0.01, 14.63], [1.99, 1.97, 14.63], [1.99, 2.09, 16.61], [1.99, 3.95, 16.61], [0.0, 1.97, 16.61], [0.0, 0.01, 18.6], [1.99, 1.97, 18.6], [1.96, 2.06, 20.56], [2.0, 3.96, 20.61], [0.03, 1.97, 20.61], [3.97, 4.02, 22.58], [1.99, 1.99, 22.59], [1.99, 2.0, 24.51], [1.99, 4.01, 24.7], [0.0, 1.99, 24.65], [-0.0, 4.02, 36.52], [1.99, 1.99, 36.52], [1.99, 4.01, 34.55], [0.0, 2.0, 34.59], [0.0, 4.02, 32.58], [1.99, 2.0, 32.58], [1.99, 4.02, 30.61], [0.0, 2.0, 30.59], [0.0, 4.02, 28.64], [1.99, 2.0, 28.62], [1.99, 4.02, 26.69], [3.98, 2.0, 26.6]], "largest_force_eV_per_A": 0.065}, "notes_on_the_results": {"warnings": ["The Fermi level has reached r²SCAN's own conduction band, whose carriers hold it back, so the barriers are less sure. The edges are read just behind the relaxed atoms."]}, "run_times": ["structure search with the learned potential PET-MAD and D3 (37 atoms): 106 s on 16 vCPUs (Intel Xeon).", "r²SCAN+rVV10 potentials and edges of a bulk crystal in our DFT code (5 atoms): 7 s on 16 vCPUs (Intel Xeon).", "HSE06 band edges of a bulk crystal in our DFT code (5 atoms): 14 s on 16 vCPUs (Intel Xeon).", "r²SCAN+rVV10 relaxation of a slab in our DFT code, 5 runs (12 to 37 atoms): 18 to 79 s each on 16 vCPUs (AMD EPYC, Intel Xeon).", "r²SCAN+rVV10 single point of a slab in our DFT code, 5 runs (12 to 37 atoms): 8 to 66 s each on 16 vCPUs (AMD EPYC, Intel Xeon)."]}